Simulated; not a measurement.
{"formula": "Ca3Y3Pd4", "space_group": "Amm2", "property": "plasma frequency and Fermi velocity", "method": {"name": "r²SCAN", "program": "The DFT code and BoltzTraP2 26.3.1", "known_error": "In our tests on 28 metals, its plasma frequencies missed the measured ones by 13% in the median and were mostly too high, most of all in the magnets Fe and FeSn, at 1.7 and 2.6 times the measured."}, "notes": ["BoltzTraP2 interpolated the bands from 978 irreducible k-points. The sums over the Fermi surface are at 300 K, without spin–orbit coupling. The plasma frequency is Drude's, unscreened. All electrons are taken to have one mean free path λ, which isn't calculated. Correlations that make electrons heavier are left out."], "structure": {"cell": {"a": 3.972, "b": 10.973, "c": 11.279}, "sites": [["Ca", "2a", 0, 0, 0], ["Ca", "4e", 0.5, 0.2467, 0.0917], ["Y", "2a", 0, 0, 0.6834], ["Y", "4d", 0, 0.1597, 0.3432], ["Pd", "2b", 0.5, 0, 0.2208], ["Pd", "2b", 0.5, 0, 0.4788], ["Pd", "4e", 0.5, 0.1358, 0.8338]], "relaxed_in": "r²SCAN", "starting_structure": "a guess, made by putting other elements into a known structure and scaling its cell"}, "values": {"plasma_frequency_eV": 2.6, "rms_fermi_velocity_1e5_m_per_s": 3.01, "resistivity_times_mean_free_path_1e-16_ohm_m2": 24.7, "lowest_plasma_frequency_eV": 2.33, "highest_plasma_frequency_eV": 2.92, "resistivity_times_mean_free_path_along_best_axis_1e-16_ohm_m2": 21.8, "resistivity_times_mean_free_path_along_worst_axis_1e-16_ohm_m2": 29.5}, "ground_state": {"method": "r²SCAN", "program": "dft", "energy_above_hull_meV_per_atom": 48, "magnetic_order": "none"}, "notes_on_the_results": {"notes": ["The plasma frequency is 2.92 eV along a, 2.50 along c and 2.33 along b, with a root mean square of 2.60. On their own k-mesh, these sums have 0.70 states per eV and atom at the Fermi level.", "The resistivity times λ is 21.8 × 10⁻¹⁶ Ω m² along a, 24.1 along c and 29.5 along b, with a harmonic mean of 24.7."]}, "run_times": {"this_property": ["r²SCAN single point with band energies, 7 runs (10 atoms, 180 k-points): from 20 s (bands at 60 k-points) to 63 s (bands at 978 k-points) on 16 vCPUs (Intel Xeon), summing to 4.5 min.", "BoltzTraP2, band interpolation and Boltzmann transport, 4 runs (10 atoms): from 2 s (6 bands, 60 irreducible k-points) to 6 s (7 bands, 978 irreducible k-points) on 4 vCPUs (AMD EPYC), summing to 14 s.", "Together these used 74 vCPU-minutes."]}}